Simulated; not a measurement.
{"formula": "Ca5MoN5", "space_group": "Pbcm", "property": "orbital make-up of the electronic states", "method": {"name": "r²SCAN, with Löwdin's projections of the states", "program": "our DFT code", "known_error": "In our tests on 61 crystals, our DFT code and VASP agreed within 0.05 eV on a centre and 1 point on a share nine times in ten, but another choice of orbitals often changes a share by 10 to 60% of itself, and typically moves a centre by 0.1 eV, or by 0.3 for an early metal's d and 0.7 for a metal's p."}, "notes": ["Our DFT code projects the states on free atoms' orbitals, made orthogonal by Löwdin's method, and our own script averages over energy, so counts and shares are approximate.", "A shell's centre is the mean energy of the middle 80% of its filled states, over all its element's atoms, and its marks are the means around their 10% and 90% points. Its count includes its share of the bonds, so a formally empty shell has one too.", "What a shell has below the lowest energy that is counted, as in the 2s bands of N, O and F, is left out, so its count can be short.", "Energies are from the valence-band top, and states are counted down to −12 eV. A shell may have gaps between its marks, so its centre is a mean and needn't be a level. Weight in a distant band can pull a mark far out, and the centre too.", "The shares of the highest filled and the lowest empty state are means over any states that are degenerate with them. Those within 0.3 eV can differ, since a flatter band nearby can outweigh that state.", "The rest of the states lies in shells that aren't named, such as most elements' outer s, or in no orbital, as between the atoms. Most metals' empty p shells aren't projected on, so their neighbours' counts and shares take in part of that weight.", "The empty d shell of Ca is projected on for the shares, and not for the counts.", "The d shell of Ca is wide enough to take in part of the neighbours' states, so its weight in the filled states can be too high.", "The remaining notes are on the crystal's structure and ground state.", "r²SCAN can choose the wrong magnetic order, or give one to a crystal that really has none."], "values": {"filled_shells": {"Mo 4d": {"electrons_per_atom": 3.9, "centre_eV": -5.67, "lower_mark_eV": -6.1, "upper_mark_eV": -4.9}, "N 2p": {"electrons_per_atom": 4.5, "centre_eV": -3.78, "lower_mark_eV": -5.8, "upper_mark_eV": -2.3}}, "shares_within_0.3_eV_of_the_valence_band_top_percent": {"Ca 3d": 50, "N 2p": 19, "Mo 4d": 3, "the rest": 28}, "shares_within_0.3_eV_of_the_conduction_band_bottom_percent": {"Ca 3d": 42, "Mo 4d": 32, "N 2p": 16, "the rest": 11}, "shares_of_the_highest_filled_state_percent": {"Ca 3d": 50, "N 2p": 23, "Mo 4d": 1, "the rest": 26}, "shares_of_the_lowest_empty_state_percent": {"Ca 3d": 46, "Mo 4d": 35, "N 2p": 13, "the rest": 6}}, "structure": {"cell": {"a": 6.061, "b": 17.007, "c": 6.802}, "sites": [["Ca", "4c", 0.0259, 0.25, 0], ["Ca", "4d", 0.1909, 0.0856, 0.25], ["Ca", "4d", 0.4756, 0.7371, 0.25], ["Ca", "8e", 0.2739, 0.5754, 0.0063], ["Mo", "4d", 0.2888, 0.408, 0.25], ["N", "4d", -0.0267, 0.9651, 0.25], ["N", "4d", 0.1394, 0.6664, 0.25], ["N", "4d", 0.4999, 0.4873, 0.25], ["N", "8e", 0.3496, 0.1547, 0.5261]], "relaxed_in": "r²SCAN", "starting_structure": "a guess, made by putting other elements into another crystal's structure, and relaxing or resizing it with learned potentials"}, "ground_state": {"method": "r²SCAN", "program": "our DFT code", "energy_above_hull_meV_per_atom": 8, "magnetic_order": "antiferromagnetic"}, "notes_on_the_results": {"notes": ["The remaining notes are on the crystal's structure and ground state.", "Each spin is spread over several atoms or lies between them. The spin density's absolute value adds up to 0.89 μB per formula unit, and the moments within atomic spheres, without their signs, to 0.16. The state that counts as parallel spins has a net moment of 1.00 μB per formula unit.", "Another opposed order of its spins, which wasn't relaxed, may lie as low, and would have somewhat different moments and bands."]}, "run_times": {"this_property": ["Our DFT code, r²SCAN single point with density of states, 2 runs (44 atoms, 75 k-points, 288-point k-mesh for the density of states, spin-polarised): 13 to 25 min each on 16 vCPUs (Intel Xeon).", "Of these, the runs added for the analysis of the shells (methods run: r²SCAN) used 3.5 vCPU-hours.", "A calculation may also rest on runs that weren't added for it."]}}